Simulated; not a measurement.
{"formula": "Ba2YNbO6", "space_group": "I4/m", "property": "effective masses", "method": {"name": "r²SCAN without spin–orbit coupling or phonons, as the bare bands' conductivity masses, averaged over each edge's carriers at 300 K", "program": "The DFT code and BoltzTraP2 26.3.1", "known_error": "In our tests against HSE06 with spin–orbit coupling, r²SCAN's mean masses were 8% off for the electrons of 12 semiconductors and 13% off for the holes of nine, which were mostly too light."}, "notes": ["A carrier's mass is the harmonic mean over directions.", "The distance to the next band is the least at one k-point, among the states within 0.1 eV of the edge.", "Coordinates of k are in the reciprocal axes of the conventional cell.", "The remaining notes are on the crystal's structure and ground state.", "In a wide-gap oxide of Ti, V, Nb, Ta, Mo or W, the gap in r²SCAN is typically 0 to 15% below the measured edge of absorption, by our tests."], "caution": "Some of these results are doubtful; see the notes after them.", "structure": {"cell": {"a": 5.964, "c": 8.486}, "sites": [["Ba", "4d", 0, 0.5, 0.25], ["Y", "2a", 0, 0, 0], ["Nb", "2b", 0, 0, 0.5], ["O", "4e", 0, 0, 0.2643], ["O", "8h", 0.2375, 0.2917, 0]], "relaxed_in": "r²SCAN", "starting_structure": "a guess, made by putting other elements into another crystal's structure, and relaxing or resizing it with learned potentials"}, "values": {"electron_mass_mₑ": 0.81, "electron_masses_by_direction_mₑ": {"in the ab plane": 1.0, "along c": 0.57}, "electron_density_of_states_mass_mₑ": 4.3, "effective_density_of_conduction_states_at_300_K_per_cm3": 2.2e+20, "conduction_bottom_at": "zone-boundary point k = (0.5, 0.5, 0)", "distance_to_the_next_conduction_band_eV": 0.0, "hole_mass_mₑ": 2.6, "hole_masses_by_direction_mₑ": {"in the ab plane": 2.9, "along c": 2.1}, "hole_density_of_states_mass_mₑ": 10, "effective_density_of_valence_states_at_300_K_per_cm3": 8e+20, "valence_top_at": "zone-boundary point k = (0, 0, 1)", "distance_to_the_next_valence_band_eV": 0.0}, "ground_state": {"method": "r²SCAN", "program": "dft", "energy_above_hull_meV_per_atom": 0, "magnetic_order": "none"}, "notes_on_the_results": {"notes": ["HSE06 puts the conduction bottom near k = (0.25, 0.25, 0), so the electrons' masses may differ from these.", "HSE06 puts the valence top near k = (0.25, 0.25, 0), so the holes' masses may differ from these."]}, "run_times": {"this_property": ["r²SCAN single point with band energies, 2 runs (10 atoms, 4×4×4 k-mesh): 11 s (bands at 52 k-points) and 13 s (bands at 114 k-points) on 4 vCPUs (AMD EPYC).", "r²SCAN single point with band energies, 4 runs (10 atoms, 4×4×4 k-mesh): from 10 s (bands at 253 k-points) to 16 s (bands at 320 k-points) on 16 vCPUs (AMD EPYC), summing to 47 s.", "BoltzTraP2, band interpolation and Boltzmann transport (10 atoms, 9 bands, 676 irreducible k-points): 33 s on 4 vCPUs (Intel Xeon).", "Together these used 16 vCPU-minutes."]}}